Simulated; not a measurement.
{"series": "Vacancies, alone or with a guest, diffusing along the coincidence interface of Al-terminated θ-CuAl2(001) with Ta-terminated WC-type TaN(0001)", "what_changes": "the moving element", "about": "These values are gathered from the members' own records, and the series may have further members that aren't given here. A pair of members is compared in the methods that have both. The methods disagree on it if two put it in opposite orders, each by more than any stated margin, and it's otherwise too close to tell if one is within that margin. Signs are counted likewise. A percentage is null where the mean size is within the margin. Agreement between methods doesn't show that they're right.", "quantities": [{"quantity": "migration barrier in the easiest direction, in eV"}, {"quantity": "segregation energy of the lowest state, in eV (negative where it's bound)", "methods_and_checks": ["r²SCAN forms and saddles in the DFT code, from a learned potential's search, with the other methods as single points on those structures, scaled to their own lattices. They're at 0 K, with one defect in a small periodic cell. Each migration barrier counts from the lowest state in its own cell, so an interface that binds the mover can have a higher one than the crystal and still carry more. A migration barrier leaves out the cost of forming the defect. Antisites weren't sought beside a guest, while one of the host's own defects stands for any small group that was found with that atom less or more. Guests weren't tried inside the liner or cap. This sort missed its lab check, of activation energies along wires' interfaces. Differences between liners or caps were off by 0.39 eV, or 128% of their measured size. Real liners and caps are often amorphous, and ours are crystals. Unlike atoms of the wire have changed places beside the clean interface, so some may lie on the other element's sites. Sites here are named by their atoms in the clean cell. So a guest or vacancy in such an atom's place is really on the other sublattice, and its binding includes that antisite's removal, while the other element in its place restores the crystal's order."], "members": [{"member": "the Al vacancy", "note": "At the interface its lowest form is Cu on Al and an empty site of Cu, which in r²SCAN is 0.20 eV under the lowest listed one with no antisite.", "r²SCAN": -0.96, "PBEsol": -0.92, "RPBE": -0.79}, {"member": "S in place of Al, with one Al vacancy", "note": "At the interface its lowest form is Cu on Al and an empty site of Cu. For S in place of Al, with one Al vacancy, at the interface: its lowest form has an atom on another element's site, and might come apart. Such forms weren't sought systematically, so other cells may have one that was missed. In r²SCAN, at the relaxations' settings, it lies 0.13 eV under the lowest relaxed form with none, from which its barriers would be that much lower. The relaxed hops of its routes don't pass that form, so its barriers assume equilibrium between the forms, and leaving it may take more. For S in place of Al, with one Al vacancy, at the interface: its route along [010] passes a form with an atom on another element's site, and such routes weren't sought systematically. At the interface a lone Al vacancy's lowest form has antisites in r²SCAN. Those weren't sought systematically beside the guest, so the pair may be only metastable, and its values don't compare with that vacancy's.", "r²SCAN": -0.99, "PBEsol": -1.13, "RPBE": -0.9}, {"member": "S in place of Cu, with one Cu vacancy", "note": "In the perfect crystal its lowest form is Al on Cu and an empty site of Cu. For S in place of Cu, with one Cu vacancy, at the interface: in this narrow cell it can travel through its periodic image, by a closed row of displaced atoms or by leaving a part of itself behind, which is no lone defect's route. Such forms, and the hops whose proposed paths do so, were set aside. For S in place of Cu, with one Cu vacancy, at the interface: its route along [010] passes a form with an atom on another element's site, and such routes weren't sought systematically. For S in place of Cu, with one Cu vacancy, in the perfect crystal: its lowest form has an atom on another element's site, and might come apart. Such forms weren't sought systematically, so other cells may have one that was missed. In r²SCAN, at the relaxations' settings, it lies 1.17 eV under the lowest relaxed form with none, from which its barriers would be that much lower. For S in place of Cu, with one Cu vacancy, in the perfect crystal: its route in any direction passes a form with an atom on another element's site, and such routes weren't sought systematically. At the interface a lone Cu vacancy's lowest route passes through antisites in r²SCAN. Those weren't sought systematically beside the guest, so the guest's barrier may be too high, and its values don't compare with that vacancy's.", "r²SCAN": -1.64, "PBEsol": -1.65, "RPBE": -1.45}, {"member": "Cl in place of Cu, with one Cu vacancy", "note": "In the perfect crystal its lowest form is Al on Cu and an empty site of Cu. For Cl in place of Cu, with one Cu vacancy, at the interface: its route along [010] passes a form with an atom on another element's site, and such routes weren't sought systematically. For Cl in place of Cu, with one Cu vacancy, at the interface: its highest hop along [010] moves 7 atoms at once, by 8.8 Å in all, in a cell only 8.5 Å wide, so its barrier may depend on that width. For Cl in place of Cu, with one Cu vacancy, in the perfect crystal: its lowest form has an atom on another element's site, and might come apart. Such forms weren't sought systematically, so other cells may have one that was missed. The relaxed hops of its routes don't pass that form, so its barriers assume equilibrium between the forms, and leaving it may take more. For Cl in place of Cu, with one Cu vacancy, in the perfect crystal: its route in any direction passes a form with an atom on another element's site, and such routes weren't sought systematically. At the interface a lone Cu vacancy's lowest route passes through antisites in r²SCAN. Those weren't sought systematically beside the guest, so the guest's barrier may be too high, and its values don't compare with that vacancy's.", "r²SCAN": -1.67, "PBEsol": -1.73, "RPBE": -1.54}, {"member": "the Cu vacancy", "r²SCAN": -0.7, "PBEsol": -0.61, "RPBE": -0.52}], "agreement": {"margin": 0.05, "all methods": {"on_each_member's_sign": {"agree": 5, "disagree": 0}, "on_each_pair's_order": {"agree": 8, "disagree": 0, "too_close_to_tell": 2}}, "PBEsol against r²SCAN": {"on_each_member's_sign": {"agree": 5, "disagree": 0}, "on_each_pair's_order": {"agree": 8, "disagree": 0, "too_close_to_tell": 2}, "mean_difference": -0.016, "mean_absolute_difference_as_percent_of_the_mean_size": 5.7, "mean_absolute_difference_in_changes_between_members_as_percent_of_their_mean_size": 21.4}, "RPBE against r²SCAN": {"on_each_member's_sign": {"agree": 5, "disagree": 0}, "on_each_pair's_order": {"agree": 8, "disagree": 0, "too_close_to_tell": 2}, "mean_difference": 0.152, "mean_absolute_difference_as_percent_of_the_mean_size": 12.8, "mean_absolute_difference_in_changes_between_members_as_percent_of_their_mean_size": 9.5}}}, {"quantity": "migration barrier in the easiest direction less the perfect crystal's, in eV"}, {"quantity": "activation energy of that mover's dilute flux in the easiest direction less the perfect crystal's, in eV (with the segregation energy counted)"}]}